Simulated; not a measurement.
{"formula": "Na3CmV2O8", "space_group": "P2_1/c", "property": "altermagnetism and spin splitting", "method": {"name": "r²SCAN", "program": "dft", "known_error": "Its classing of a given order agreed with a second analysis for all 137 antiferromagnets in our tests, so it is as sure as the calculated order and structure."}, "notes": ["In the calculated order, spins are opposed in all of the Cm–Cm pairs at 5.49 Å and in none at 6.67 Å. The real crystal's pattern can be another.", "The values leave out spin–orbit coupling.", "The remaining notes are on the crystal's structure and ground state.", "Nearly all the compounds of Cm from which the hull is built are copies of like elements' compounds, so a missing competing phase is likelier than usual.", "In a wide-gap oxide of Ti, V, Nb, Ta, Mo or W, the gap in r²SCAN is typically 0 to 15% below the measured edge of absorption, by our tests.", "With spin–orbit coupling a gap in r²SCAN is usually too narrow, so it needn't be nearer the real one than the gap without.", "r²SCAN can choose the wrong magnetic order, or give one to a crystal that really has none."], "caution": "The crystal's structure or ground state is in some doubt; see the notes after the results.", "values": {"is_altermagnet": false, "largest_spin_moment_within_a_sphere_μB": 6.37, "best_other_order_less_best_altermagnet_meV_per_magnetic_atom": -1.1}, "structure": {"cell": {"a": 5.486, "b": 9.955, "c": 8.893, "beta": 125.97}, "sites": [["Na", "2a", 0, 0, 0], ["Na", "4e", 0.3059, 0.1399, 0.8015], ["Cm", "2d", 0.5, 0, 0.5], ["V", "4e", 0.2071, 0.6821, 0.2186], ["O", "4e", 0.1265, 0.1307, 0.4809], ["O", "4e", 0.1851, 0.6468, 0.7492], ["O", "4e", 0.255, 0.5971, 0.3961], ["O", "4e", 0.5043, 0.6442, 0.2075]], "relaxed_in": "r²SCAN", "starting_structure": "a guess, made by putting other elements into another crystal's structure, with its cell estimated from like compounds, by learned potentials and a fit to DFT's volumes"}, "ground_state": {"method": "r²SCAN", "program": "dft", "energy_above_hull_meV_per_atom": 13, "magnetic_order": "antiferromagnetic"}, "notes_on_the_results": {"notes": ["It isn't an altermagnet, since a translation takes one spin's atoms to the other's, which makes the two spins' bands the same at every k-point. Of the orders that were searched, the best altermagnet lies 1.1 meV per Cm higher. That compares the best order of each sort on the structure and k-points of the search's rougher runs, and so leaves out what each gains by relaxing.", "The remaining notes are on the crystal's structure and ground state.", "The crystal lies 13 meV per atom above another structure of this formula, one built by analogy with a form of Na₃NdV₂O₈, in space group C2/c.", "The ground state's band edges weren't searched for again with spin–orbit coupling, so its gap with that may be too wide."]}}